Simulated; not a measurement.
{"material": "Im-3m Nb(110) on Cmc2₁ Si₂N₂O(110)", "family": "metals on semiconductors and insulators", "design": {"substrate": "Si2N2O", "film": "Nb", "fit": 1}, "method": "One abrupt interface between two stoichiometric slabs in vacuum, at 0 K, with the film strained to the substrate. Each crystal was relaxed beforehand in r²SCAN+rVV10 in VASP. The learned potential PET-MAD ranked its faces and endings, and with D3 chose the arrangement, and but for a ferromagnet set the film's thinning and inner displacements and each slab's far face, which DFT holds as they are. r²SCAN+rVV10 in our DFT code (PAW, 480 eV, dipole correction) relaxed up to 6 Å on each side of the interface, and the same atoms of each slab alone, for up to three pairs of endings. The values are those of the pair with the highest work of separation less what its two cuts cost in the potential. Band edges are those of the unstrained bulk crystals in HSE06, plus any spin–orbit shift from r²SCAN in VASP, lined up by the atoms' potentials in each slab's middle, and followed to the interface along any field there.", "check_against_measurements": {"summary": "The barriers were compared with published measurements on 249 pairs, whatever face was measured and with a pair's two barriers related by its measured gap, and were 0.45 eV off for electrons and 0.53 for holes (root mean square), with the largest misses on wide gaps. Their differences between two substrates under one metal beat predicting none, though for electrons only narrowly without the gaps of over 5 eV, but those between two metals on one substrate didn't: they were 0.44 eV off against 0.38, though 70% of those measured at 0.2 eV or more had the right sign. The works were compared with those of 62 pairs, mostly from liquid drops on ceramics or glass and then raised by 28% (the median by which the solid metals' calculated surface energies exceed their liquids' measured surface tensions), and were 0.76 J/m² too high on average, most of all on nitrides, SiC and diamond, and their differences were worse than predicting none (1.04 against 0.54 J/m²). The dipole is unchecked. Where two metals' barriers were calculated to differ by 0.65 eV or more, the measured difference was typically a third of that, so a ranking of metals is the calculation's, and may not hold in real contacts. The 25 electron barriers that were calculated at 0.6 eV or less, with 1.5 eV or more for holes, were 0.5 eV too low on average. About a fifth of the library was added after this comparison: most of its magnets, ordered alloys and semimetals, every crystal of over 24 atoms, and those with Pr, Nd or a noble gas. Eleven electron barriers with those metals, seven of them Cr's, were then 0.77 eV off, or 0.43 without Cr on BN, which was 2.2 eV too low. Three more were stopped unfinished.", "properties": {"electron barrier": {"bar": "missed, with an error in a change of substrate of 0.63 eV, against a bar of 0.40 and 1.31 for predicting no change", "least_change_taken_as_resolved": "0.65 eV"}, "hole barrier": {"bar": "missed, with an error in a change of substrate of 0.80 eV, against a bar of 0.40 and 1.71 for predicting no change", "least_change_taken_as_resolved": "0.8 eV"}}, "failed": {"a barrier's change between two metals on one substrate": "an error of 0.44 eV, against a bar of 0.40 and 0.38 for predicting no change", "work of separation": "an error in a change of 1.04 J/m², against a bar of 0.45 and 0.54 for predicting no change"}}, "known_limit": "Against measurements of liquid metals on crystals with a gap, this method's works of separation did worse than predicting no change. They are those of ideal, clean faces, and can be many times the measured ones, above all on diamond, SiC and nitrides.", "warnings": ["Nothing tests whether the two crystals would react, or whether this interface could be grown. Other faces, endings or oxygen contents can give very different values."], "substrate": {"formula": "Si2N2O", "space_group": "Cmc2_1", "lattice_lengths_A": [8.874, 5.489, 4.849], "face": "(110)", "cells_in_the_ending": 1, "outer_planes_before_relaxing": "SiN, O at 0.6 Å, N at 1.2 Å, Si₂ at 1.6 Å", "hse06_gap_eV": 6.65, "spin_orbit_coupling_included": false, "bare_ionisation_energy_eV": 7.83, "bare_electron_affinity_eV": 1.18}, "film": {"formula": "Nb", "space_group": "Im-3m", "lattice_lengths_A": [3.294, 3.294, 3.294], "face": "(110)", "cells_in_the_ending": 1, "outer_planes_before_relaxing": "Nb, Nb at 2.3 Å", "bare_work_function_eV": 4.7}, "fit": "10 cells of Nb(110) on 3 of Si₂N₂O(110), with [3-31] along [1-12], in 75.9 Å² and 170 atoms; the film is strained by +2.0% and −3.0% in the plane and +0.8% along its normal", "values": {"electron_barrier_eV": 3.27, "hole_barrier_eV": 3.38, "work_of_separation_J_per_m2": 2.68, "shortest_distance_across_A": 2.16, "interface_dipole_eV": 0.25}, "standard_errors": {}, "definitions": {"electron_barrier_eV": "The substrate's conduction edge less the Fermi level.", "hole_barrier_eV": "The Fermi level less the substrate's valence edge.", "work_of_separation_J_per_m2": "The energy to part the interface into two relaxed slabs, with the film still strained.", "shortest_distance_across_A": "The shortest distance between an atom of the substrate and one of the film.", "interface_dipole_eV": "How far joining raises the film's levels against the substrate's, from where a common vacuum level puts them."}, "search": ["the learned potential PET-MAD, with D3's dispersion, relaxed 32 placings, and has a work of separation of 2.68 J/m² for this one", "Si₂N₂O ends, before relaxing and in one cell of its face, in SiN, O at 0.6 Å, N at 1.2 Å, Si₂ at 1.6 Å"], "other_endings": [], "bonding": "shortest distance across 2.16 Å (Nb–N, the film's atom first); contacts within 1.17 times their covalent radii and 0.7 Å of both atoms' shortest: Nb–N 7.9 per nm² at 2.16–2.59 Å, Nb–Si 10.5 per nm² at 2.51–2.86 Å, Nb–O 2.6 per nm² at 2.55–2.69 Å", "structure": {"cell_A": [[4.849, 5.217, 0.0], [-9.698, 5.217, 0.0], [0.0, 0.0, 43.2]], "symbols": "N Si O N Si Si N O Si N N Si O N Si Si N O Si N N Si O N Si Si N O Si N N Si O N Si Si N O Si N N Si O N Si Si N O Si N N Si O N Si Si N O Si N N Si O N Si Si N O Si N N Si O N Si Si N O Si N N Si O N Si Si N O Si N N Si O N Si Si N O Si N N Si O N Si Si N O Si N N Si O N Si Si N O Si N Nb Nb Nb Nb Nb Nb Nb Nb Nb Nb Nb Nb Nb Nb Nb Nb Nb Nb Nb Nb Nb Nb Nb Nb Nb Nb Nb Nb Nb Nb Nb Nb Nb Nb Nb Nb Nb Nb Nb Nb Nb Nb Nb Nb Nb Nb Nb Nb Nb Nb", "substrate_atoms": 120, "positions_from_the_learned_potential_A": [[-4.12, 7.48, 7.48], [-2.62, 7.84, 7.9], [-6.88, 4.1, 8.01], [-1.67, 6.68, 8.64], [0.03, 6.9, 8.88], [-7.27, 5.22, 9.16], [-4.1, 5.41, 9.45], [-4.63, 7.99, 10.12], [-4.85, 4.31, 10.57], [-6.53, 4.71, 10.63], [-4.1, 9.72, 12.11], [-7.28, 4.88, 12.17], [-2.17, 6.39, 12.7], [-6.52, 3.77, 13.26], [-4.85, 4.01, 13.58], [-2.43, 7.55, 13.82], [-4.1, 7.78, 14.13], [-9.44, 5.16, 14.69], [-0.0, 6.67, 15.23], [-1.68, 7.06, 15.29], [-4.1, 6.82, 16.77], [-2.43, 7.21, 16.83], [-2.17, 8.72, 17.37], [-1.68, 6.1, 17.93], [-0.0, 6.34, 18.25], [-7.27, 4.66, 18.48], [-8.95, 4.89, 18.8], [-4.59, 7.49, 19.36], [-4.85, 3.77, 19.89], [-6.53, 4.1, 19.94], [-4.09, 9.14, 21.45], [-7.26, 4.28, 21.48], [-2.3, 5.89, 21.98], [-1.69, 8.42, 22.66], [-4.86, 3.45, 22.94], [-2.48, 6.95, 23.2], [-4.15, 7.25, 23.54], [-4.62, 9.83, 24.06], [0.0, 6.07, 24.54], [-1.7, 6.3, 24.57], [0.73, 2.26, 7.48], [2.23, 2.62, 7.9], [2.81, 4.1, 8.01], [-6.52, 6.68, 8.64], [-4.82, 6.9, 8.88], [2.43, 5.22, 9.16], [-8.95, 5.41, 9.45], [0.22, 2.77, 10.12], [-4.85, 9.53, 10.57], [3.17, 4.71, 10.63], [0.75, 4.51, 12.11], [2.42, 4.88, 12.17], [-7.02, 6.39, 12.7], [3.17, 3.77, 13.26], [-4.85, 9.22, 13.58], [-7.27, 7.55, 13.82], [0.75, 2.56, 14.13], [0.25, 5.16, 14.69], [-4.85, 6.67, 15.23], [-6.52, 7.06, 15.29], [0.75, 1.61, 16.77], [-7.27, 7.21, 16.83], [2.68, 3.5, 17.37], [-6.52, 6.1, 17.93], [-4.85, 6.34, 18.25], [2.42, 4.66, 18.48], [0.75, 4.89, 18.8], [0.25, 2.27, 19.36], [-4.85, 9.0, 19.89], [3.18, 4.2, 19.97], [0.75, 4.04, 21.39], [2.43, 4.38, 21.5], [-6.98, 5.84, 21.83], [-6.54, 8.45, 22.57], [-4.87, 8.66, 22.9], [-7.3, 6.95, 22.96], [0.7, 1.95, 23.15], [0.46, 4.56, 23.99], [-5.06, 6.15, 24.56], [-6.76, 6.33, 24.45], [-4.12, 2.26, 7.48], [-2.62, 2.62, 7.9], [-2.03, 4.1, 8.01], [-1.67, 1.46, 8.64], [0.03, 1.68, 8.88], [-2.42, 5.22, 9.16], [0.75, 5.41, 9.45], [-4.63, 2.77, 10.12], [-0.0, 4.31, 10.57], [-1.68, 4.71, 10.63], [-4.1, 4.51, 12.11], [-2.43, 4.88, 12.17], [-2.17, 1.17, 12.7], [-1.68, 3.77, 13.26], [-0.0, 4.01, 13.58], [-2.43, 2.33, 13.82], [-4.1, 2.56, 14.13], [-4.59, 5.16, 14.69], [-0.0, 1.45, 15.23], [-1.68, 1.84, 15.29], [0.75, 6.82, 16.77], [-2.43, 1.99, 16.83], [-2.17, 3.5, 17.37], [3.17, 6.1, 17.93], [-0.0, 1.12, 18.25], [-2.43, 4.66, 18.48], [-4.1, 4.89, 18.8], [0.25, 7.49, 19.36], [-0.01, 3.79, 19.87], [-1.69, 4.16, 19.97], [-4.12, 3.91, 21.45], [-2.46, 4.34, 21.5], [2.71, 5.86, 22.12], [-1.67, 3.3, 22.65], [0.02, 3.48, 22.83], [-2.34, 1.81, 23.24], [0.82, 7.27, 23.57], [-4.59, 4.62, 24.07], [0.16, 1.01, 24.47], [-1.56, 1.34, 24.74], [0.77, 4.74, 35.72], [-0.2, 6.04, 33.48], [0.77, 4.74, 31.12], [-0.19, 6.03, 28.76], [0.78, 4.64, 26.56], [-3.11, 2.13, 35.72], [-4.08, 3.43, 33.48], [-3.11, 2.13, 31.12], [-4.04, 3.4, 28.79], [-3.11, 2.07, 26.27], [-2.14, 4.74, 35.72], [-3.11, 6.04, 33.48], [-2.14, 4.74, 31.12], [-3.09, 6.04, 28.79], [-2.11, 4.83, 26.3], [-1.17, 7.35, 35.72], [-2.14, 8.65, 33.48], [-1.17, 7.35, 31.12], [-2.14, 8.71, 28.79], [-1.22, 7.35, 26.56], [-5.05, 4.74, 35.72], [-6.02, 6.04, 33.48], [-5.05, 4.74, 31.12], [-6.01, 6.05, 28.76], [-4.91, 4.61, 26.65], [-4.08, 7.35, 35.72], [-5.05, 8.65, 33.48], [-4.08, 7.35, 31.12], [-5.08, 8.67, 28.76], [-4.08, 7.41, 26.66], [-7.96, 4.74, 35.72], [-8.93, 6.04, 33.48], [-7.96, 4.74, 31.12], [-8.92, 6.01, 28.72], [-7.96, 4.84, 26.31], [-6.99, 7.35, 35.72], [1.74, 3.43, 33.48], [-6.99, 7.35, 31.12], [1.74, 3.43, 28.81], [-6.99, 7.33, 26.36], [3.68, 4.74, 35.72], [2.71, 6.04, 33.48], [3.68, 4.74, 31.12], [2.7, 6.03, 28.74], [3.62, 4.69, 26.34], [-0.2, 2.13, 35.72], [-1.17, 3.43, 33.48], [-0.2, 2.13, 31.12], [-1.2, 3.45, 28.78], [-0.29, 2.16, 26.64]], "relaxed_positions_A": [[-4.12, 7.48, 7.48], [-2.62, 7.84, 7.9], [-6.88, 4.1, 8.01], [-1.67, 6.68, 8.64], [0.03, 6.9, 8.88], [-7.27, 5.22, 9.16], [-4.1, 5.41, 9.45], [-4.63, 7.99, 10.12], [-4.85, 4.31, 10.57], [-6.53, 4.71, 10.63], [-4.1, 9.72, 12.11], [-7.28, 4.88, 12.17], [-2.17, 6.39, 12.7], [-6.52, 3.77, 13.26], [-4.85, 4.01, 13.58], [-2.43, 7.55, 13.82], [-4.1, 7.78, 14.13], [-9.44, 5.16, 14.69], [-0.0, 6.67, 15.23], [-1.68, 7.06, 15.29], [-4.1, 6.82, 16.77], [-2.43, 7.21, 16.83], [-2.17, 8.72, 17.37], [-1.68, 6.1, 17.93], [-0.0, 6.34, 18.25], [-7.27, 4.66, 18.48], [-8.95, 4.89, 18.8], [-4.59, 7.49, 19.36], [-4.85, 3.78, 19.89], [-6.53, 4.12, 19.95], [-4.1, 9.12, 21.44], [-7.27, 4.27, 21.49], [-2.26, 5.87, 22.0], [-1.69, 8.41, 22.65], [-4.86, 3.44, 22.92], [-2.46, 6.94, 23.21], [-4.14, 7.22, 23.54], [-4.58, 9.81, 24.03], [0.03, 6.12, 24.56], [-1.68, 6.34, 24.62], [0.73, 2.26, 7.48], [2.23, 2.62, 7.9], [2.81, 4.1, 8.01], [-6.52, 6.68, 8.64], [-4.82, 6.9, 8.88], [2.43, 5.22, 9.16], [-8.95, 5.41, 9.45], [0.22, 2.77, 10.12], [-4.85, 9.53, 10.57], [3.17, 4.71, 10.63], [0.75, 4.51, 12.11], [2.42, 4.88, 12.17], [-7.02, 6.39, 12.7], [3.17, 3.77, 13.26], [-4.85, 9.22, 13.58], [-7.27, 7.55, 13.82], [0.75, 2.56, 14.13], [0.25, 5.16, 14.69], [-4.85, 6.67, 15.23], [-6.52, 7.06, 15.29], [0.75, 1.61, 16.77], [-7.27, 7.21, 16.83], [2.68, 3.5, 17.37], [-6.52, 6.1, 17.93], [-4.85, 6.34, 18.25], [2.42, 4.66, 18.48], [0.75, 4.89, 18.8], [0.25, 2.27, 19.36], [-4.85, 9.0, 19.9], [3.18, 4.2, 19.97], [0.75, 4.03, 21.42], [2.44, 4.37, 21.52], [-7.0, 5.82, 21.9], [-6.53, 8.43, 22.58], [-4.86, 8.64, 22.9], [-7.31, 6.95, 23.03], [0.7, 1.95, 23.23], [0.42, 4.56, 24.05], [-5.01, 6.12, 24.6], [-6.71, 6.38, 24.52], [-4.12, 2.26, 7.48], [-2.62, 2.62, 7.9], [-2.03, 4.1, 8.01], [-1.67, 1.46, 8.64], [0.03, 1.68, 8.88], [-2.42, 5.22, 9.16], [0.75, 5.41, 9.45], [-4.63, 2.77, 10.12], [-0.0, 4.31, 10.57], [-1.68, 4.71, 10.63], [-4.1, 4.51, 12.11], [-2.43, 4.88, 12.17], [-2.17, 1.17, 12.7], [-1.68, 3.77, 13.26], [-0.0, 4.01, 13.58], [-2.43, 2.33, 13.82], [-4.1, 2.56, 14.13], [-4.59, 5.16, 14.69], [-0.0, 1.45, 15.23], [-1.68, 1.84, 15.29], [0.75, 6.82, 16.77], [-2.43, 1.99, 16.83], [-2.17, 3.5, 17.37], [3.17, 6.1, 17.93], [-0.0, 1.12, 18.25], [-2.43, 4.66, 18.48], [-4.1, 4.89, 18.8], [0.25, 7.49, 19.36], [-0.0, 3.79, 19.89], [-1.68, 4.16, 19.97], [-4.12, 3.93, 21.44], [-2.45, 4.33, 21.51], [2.75, 5.84, 22.16], [-1.67, 3.28, 22.66], [0.02, 3.47, 22.87], [-2.35, 1.8, 23.27], [0.79, 7.23, 23.47], [-4.6, 4.59, 24.06], [0.1, 0.95, 24.51], [-1.59, 1.37, 24.79], [0.76, 4.75, 35.8], [-0.21, 6.05, 33.56], [0.76, 4.75, 31.2], [-0.21, 6.03, 28.86], [0.74, 4.61, 26.57], [-3.12, 2.14, 35.8], [-4.09, 3.45, 33.56], [-3.12, 2.14, 31.2], [-4.06, 3.41, 28.91], [-3.16, 2.04, 26.47], [-2.15, 4.75, 35.8], [-3.12, 6.05, 33.56], [-2.15, 4.75, 31.2], [-3.09, 6.06, 28.86], [-2.07, 4.85, 26.38], [-1.18, 7.36, 35.8], [-2.15, 8.66, 33.56], [-1.18, 7.36, 31.2], [-2.14, 8.7, 28.88], [-1.22, 7.38, 26.6], [-5.06, 4.75, 35.8], [-6.03, 6.05, 33.56], [-5.06, 4.75, 31.2], [-6.03, 6.05, 28.84], [-4.89, 4.59, 26.73], [-4.09, 7.36, 35.8], [-5.06, 8.66, 33.56], [-4.09, 7.36, 31.2], [-5.08, 8.66, 28.89], [-4.07, 7.43, 26.73], [-7.97, 4.75, 35.8], [-8.94, 6.05, 33.56], [-7.97, 4.75, 31.2], [-8.94, 6.04, 28.83], [-7.95, 4.84, 26.44], [-7.0, 7.36, 35.8], [1.73, 3.45, 33.56], [-7.0, 7.36, 31.2], [1.72, 3.43, 28.9], [-7.0, 7.32, 26.43], [3.67, 4.75, 35.8], [2.7, 6.05, 33.56], [3.67, 4.75, 31.2], [2.68, 6.03, 28.82], [3.61, 4.71, 26.54], [-0.21, 2.14, 35.8], [-1.18, 3.45, 33.56], [-0.21, 2.14, 31.2], [-1.19, 3.45, 28.89], [-0.26, 2.19, 26.67]], "largest_force_eV_per_A": 0.064}, "run_times": ["structure search with the learned potential PET-MAD and D3 (170 atoms): 369 s on 16 vCPUs (AMD EPYC).", "r²SCAN+rVV10 potentials and edges of a bulk crystal in our DFT code (10 atoms): 12 s on 16 vCPUs (AMD EPYC).", "HSE06 band edges of a bulk crystal in our DFT code (10 atoms): 7 s on 16 vCPUs (AMD EPYC).", "r²SCAN+rVV10 relaxation of a slab in our DFT code, 3 runs (50 to 170 atoms): 27 to 242 s each on 16 vCPUs (AMD EPYC, Intel Xeon).", "r²SCAN+rVV10 single point of a slab in our DFT code (170 atoms): 202 s on 60 vCPUs (AMD EPYC).", "r²SCAN+rVV10 single point of a slab in our DFT code, 2 runs (50 to 120 atoms): 20 to 274 s each on 16 vCPUs (AMD EPYC)."]}